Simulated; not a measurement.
{"material": "P2₁/c NdCuS₂(001) on P6₃mc CdS(11-20)", "family": "junctions of semiconductors and insulators", "design": {"substrate": "CdS", "film": "NdCuS2", "fit": 1}, "method": "One abrupt interface between two stoichiometric slabs in vacuum, at 0 K, with the film strained to the substrate. Indices are on the axes of each space group's standard setting. Each crystal was relaxed beforehand in r²SCAN+rVV10 in VASP. The learned potential PET-MAD ranked its faces and endings, and with D3 chose the arrangement, and but for magnetic metals and some other magnets set the film's thinning and inner displacements and each slab's far face, which DFT holds as they are. r²SCAN+rVV10 in our DFT code (PAW, 480 eV, dipole correction) relaxed up to 6 Å on each side of the interface, and the same atoms of each slab alone, for up to three pairs of endings. The values are those of the pair with the highest work of separation less the cost of its two cuts, which is the potential's less what the bare slabs gain in DFT. Band edges are those of the unstrained bulk crystals in HSE06, plus any spin–orbit shift from r²SCAN in VASP, lined up by the atoms' potentials in each slab's middle, and followed to the interface along any field there.", "check_against_measurements": {"summary": "The valence offsets were compared with published measurements on 103 pairs, whatever face was measured, and the conduction offsets on 40, many of them derived from measured gaps. They were 0.91 and 0.93 eV off (root mean square). Half of the valence offsets were within 0.38 eV, but 19 missed by over 1 eV, and the worst by 3.9 eV. Sorted afterwards, those with a face that is said to be made neutral by a partly filled plane, or with a warning of a field, did no better than predicting no change, and those with a gap of over 6 eV were about 1.2 eV off. The work and the dipole are unchecked. About a fifth of the library was added after this comparison: most of its magnets, ordered alloys and semimetals, every crystal of over 24 atoms, and those with Pr, Nd or a noble gas.", "properties": {"valence offset": {"bar": "missed, with a mean error in a change of 0.92 eV, against a bar of 0.35 and 1.76 for predicting no change", "least_change_taken_as_resolved": "0.95 eV"}, "conduction offset": {"bar": "missed, with a mean error in a change of 0.70 eV, against a bar of 0.35 and 1.42 for predicting no change", "least_change_taken_as_resolved": "0.95 eV"}}}, "warnings": ["The 4f electrons of Nd are held in the core, as for a trivalent atom, by pslibrary's PAW files with an added f projector that was set by agreement with VASP.", "In real NdCuS₂, 4f levels can lie inside this gap, which may then be narrower, and neither code has them.", "Nothing tests how far the two crystals would react in time, or whether this interface could be grown. Other faces, endings or oxygen contents can give very different values."], "caution": "Some of these results are doubtful; see the notes after them.", "substrate": {"formula": "CdS", "space_group": "P6_3mc", "lattice_lengths_A": [4.149, 4.149, 6.761], "face": "(11-20)", "cells_in_the_ending": 1, "outer_planes_before_relaxing": "Cd₂S₂, Cd₂S₂ at 2.1 Å", "on_the_relaxed_bare_face": "each element's outermost atom lies at a depth of 0.0 Å for S and 0.6 Å for Cd", "hse06_gap_eV": 2.19, "r2scan_rvv10_gap_without_spin_orbit_coupling_eV": 1.59, "spin_orbit_coupling_included": true, "bare_ionisation_energy_eV": 6.67, "bare_electron_affinity_eV": 4.48}, "film": {"formula": "NdCuS2", "space_group": "P2_1/c", "lattice_lengths_A": [6.496, 7.172, 6.826], "face": "(001)", "cells_in_the_ending": 1, "outer_planes_before_relaxing": "S, Cu at 0.4 Å, NdS at 1.4 Å, NdS at 1.9 Å (the cut goes through a plane of S₂, and leaves it partly filled, with S)", "on_the_relaxed_bare_face": "each element's outermost atom lies at a depth of 0.0 Å for S, 1.2 Å for Cu and 1.3 Å for Nd", "note": "The lattice lengths are the unstrained crystal's, and the bare levels the strained film's.", "hse06_gap_eV": 2.07, "r2scan_rvv10_gap_without_spin_orbit_coupling_eV": 1.39, "spin_orbit_coupling_included": true, "bare_ionisation_energy_eV": 5.75, "bare_electron_affinity_eV": 3.68}, "fit": "1 cell of NdCuS₂(001) on 1 of CdS(11-20), with [100] along [0001], in 48.6 Å² and 92 atoms; the film is strained by +4.1% and +0.2% in the plane and −1.7% along its normal", "values": {"valence_offset_eV": 1.03, "conduction_offset_eV": 0.91, "work_of_separation_J_per_m2": 0.9, "shortest_distance_across_A": 2.51, "interface_dipole_eV": 0.11, "alignment": "staggered (type II), with the lower conduction edge in CdS and the higher valence edge in NdCuS₂"}, "standard_errors": {}, "definitions": {"valence_offset_eV": "The film's valence edge less the substrate's.", "conduction_offset_eV": "The film's conduction edge less the substrate's.", "work_of_separation_J_per_m2": "The energy to part the interface into two relaxed slabs, with the film still strained.", "shortest_distance_across_A": "The shortest distance between an atom of the substrate and one of the film.", "interface_dipole_eV": "How far joining raises the film's levels against the substrate's, from where a common vacuum level puts them."}, "search": ["the learned potential PET-MAD, with D3's dispersion, relaxed 32 placings, and has a work of separation of 0.91 J/m² for this one", "CdS ends, before relaxing and in one cell of its face, in Cd₂S₂, Cd₂S₂ at 2.1 Å", "NdCuS₂ ends, before relaxing and in one cell of its face, in S, Cu at 0.4 Å, NdS at 1.4 Å, NdS at 1.9 Å (the cut goes through a plane of S₂, and leaves it partly filled, with S)", "the potential has no spin, and was given La in place of Nd"], "other_endings": [], "bonding": "shortest distance across 2.51 Å (S–Cd, the film's atom first); contacts within 1.17 times their covalent radii and 0.7 Å of both atoms' shortest: S–Cd 2.1 per nm² at 2.51 Å, Nd–S 4.1 per nm² at 2.84–3.18 Å", "structure": {"cell_A": [[6.761, 0.0, 0.0], [0.0, 7.187, 0.0], [0.0, 0.0, 56.0]], "symbols": "Cd Cd S S Cd Cd S S Cd Cd S S Cd Cd S S Cd Cd S S Cd Cd S S Cd Cd S S Cd Cd S S Cd Cd S S S Cu Nd S S Nd Cu S S Cu Nd S S Nd Cu S S Cu Nd S S Nd Cu S S Cu Nd S S Nd Cu S S Cu Nd S S Nd Cu S S Cu Nd S S Nd Cu S S Cu Nd S S Nd Cu S", "substrate_atoms": 36, "positions_from_the_learned_potential_A": [[6.43, 4.38, 7.85], [3.05, 2.8, 7.85], [4.12, 4.92, 7.23], [0.74, 2.27, 7.23], [6.75, 1.17, 9.35], [3.37, 6.02, 9.36], [4.19, 1.24, 9.45], [0.81, 5.95, 9.45], [6.74, 4.77, 11.55], [3.36, 2.42, 11.55], [4.19, 4.81, 11.48], [0.81, 2.37, 11.47], [0.0, 1.2, 13.57], [3.38, 5.99, 13.57], [4.22, 1.2, 13.57], [0.84, 5.99, 13.57], [0.0, 4.79, 15.65], [3.38, 2.4, 15.65], [4.22, 4.79, 15.65], [0.84, 2.4, 15.65], [0.0, 1.2, 17.72], [3.38, 5.99, 17.72], [4.22, 1.2, 17.72], [0.84, 5.99, 17.72], [6.75, 4.76, 19.73], [3.31, 2.4, 19.72], [4.2, 4.76, 19.78], [0.77, 2.35, 19.88], [6.68, 1.16, 22.0], [3.4, 5.96, 21.85], [4.16, 1.15, 21.74], [0.84, 5.97, 21.84], [6.63, 4.4, 23.43], [3.24, 2.27, 23.81], [4.19, 4.64, 23.88], [0.76, 2.24, 24.15], [2.71, 4.36, 48.77], [4.38, 4.81, 47.27], [3.5, 2.01, 47.48], [6.08, 3.07, 47.24], [5.21, 6.85, 47.0], [0.93, 5.33, 46.82], [6.43, 1.18, 45.77], [1.9, 0.6, 45.63], [3.11, 3.9, 45.38], [5.4, 3.42, 45.02], [4.04, 6.31, 44.14], [6.66, 5.03, 43.9], [5.64, 1.44, 43.55], [1.48, 2.65, 43.37], [0.15, 7.01, 42.45], [2.42, 0.31, 42.07], [3.59, 4.26, 42.03], [5.86, 4.75, 41.66], [4.52, 1.89, 40.75], [0.39, 3.12, 40.57], [6.11, 6.72, 40.21], [1.98, 5.49, 40.03], [0.64, 1.16, 39.12], [2.91, 0.67, 38.75], [4.07, 3.9, 38.71], [6.35, 3.42, 38.34], [5.01, 6.27, 37.43], [0.88, 5.04, 37.24], [6.6, 1.45, 36.89], [2.47, 2.68, 36.7], [1.12, 7.01, 35.8], [3.4, 0.31, 35.43], [4.57, 4.26, 35.38], [0.08, 4.75, 35.01], [5.5, 1.89, 34.1], [1.37, 3.12, 33.92], [0.33, 6.72, 33.56], [2.96, 5.49, 33.38], [1.61, 1.16, 32.47], [3.89, 0.67, 32.1], [5.05, 3.9, 32.06], [0.57, 3.42, 31.69], [5.98, 6.25, 30.72], [1.84, 5.04, 30.59], [0.79, 1.45, 30.24], [3.44, 2.69, 30.01], [2.05, 7.02, 29.13], [4.36, 0.3, 28.72], [5.55, 4.17, 28.48], [1.0, 4.76, 28.41], [6.55, 1.81, 27.16], [2.28, 3.23, 27.28], [1.27, 6.62, 26.93], [3.88, 5.51, 26.59], [2.95, 1.13, 26.99], [4.54, 0.83, 25.4]], "relaxed_positions_A": [[6.43, 4.38, 7.85], [3.05, 2.8, 7.85], [4.12, 4.92, 7.23], [0.74, 2.27, 7.23], [6.75, 1.17, 9.35], [3.37, 6.02, 9.36], [4.19, 1.24, 9.45], [0.81, 5.95, 9.45], [6.74, 4.77, 11.55], [3.36, 2.42, 11.55], [4.19, 4.81, 11.48], [0.81, 2.37, 11.47], [0.0, 1.2, 13.57], [3.38, 5.99, 13.57], [4.22, 1.2, 13.57], [0.84, 5.99, 13.57], [0.0, 4.79, 15.65], [3.38, 2.4, 15.65], [4.22, 4.79, 15.65], [0.84, 2.4, 15.65], [0.0, 1.2, 17.72], [3.38, 5.99, 17.72], [4.22, 1.2, 17.72], [0.84, 5.99, 17.72], [6.75, 4.76, 19.76], [3.31, 2.41, 19.74], [4.2, 4.78, 19.79], [0.77, 2.35, 19.88], [6.68, 1.18, 22.04], [3.41, 5.97, 21.9], [4.17, 1.16, 21.75], [0.85, 5.99, 21.86], [6.67, 4.46, 23.54], [3.28, 2.27, 23.87], [4.21, 4.64, 23.92], [0.78, 2.26, 24.18], [2.7, 4.34, 48.61], [4.37, 4.79, 47.11], [3.49, 2.0, 47.32], [6.07, 3.05, 47.08], [5.2, 6.84, 46.84], [0.92, 5.31, 46.66], [6.42, 1.16, 45.61], [1.89, 0.58, 45.47], [3.1, 3.88, 45.22], [5.38, 3.4, 44.86], [4.03, 6.29, 43.99], [6.65, 5.01, 43.74], [5.63, 1.42, 43.39], [1.47, 2.63, 43.21], [0.14, 6.99, 42.29], [2.41, 0.29, 41.92], [3.58, 4.24, 41.87], [5.85, 4.73, 41.5], [4.51, 1.87, 40.6], [0.38, 3.11, 40.41], [6.1, 6.7, 40.05], [1.97, 5.47, 39.87], [0.63, 1.14, 38.96], [2.9, 0.65, 38.59], [4.06, 3.88, 38.55], [6.34, 3.4, 38.18], [5.0, 6.25, 37.27], [0.87, 5.02, 37.08], [6.59, 1.43, 36.73], [2.46, 2.66, 36.54], [1.11, 6.99, 35.64], [3.39, 0.29, 35.27], [4.56, 4.24, 35.22], [0.07, 4.73, 34.85], [5.49, 1.87, 33.95], [1.36, 3.11, 33.76], [0.32, 6.7, 33.4], [2.95, 5.47, 33.22], [1.6, 1.14, 32.31], [3.88, 0.65, 31.94], [5.04, 3.88, 31.9], [0.56, 3.4, 31.53], [6.0, 6.23, 30.64], [1.84, 5.03, 30.5], [0.79, 1.44, 30.09], [3.42, 2.68, 29.87], [2.06, 7.0, 29.02], [4.4, 0.28, 28.66], [5.53, 4.14, 28.39], [0.97, 4.78, 28.29], [6.57, 1.77, 27.17], [2.28, 3.23, 27.21], [1.28, 6.6, 26.81], [3.86, 5.53, 26.6], [2.92, 1.14, 26.87], [4.62, 0.78, 25.37]], "largest_force_eV_per_A": 0.031}, "notes_on_the_results": {"warnings": ["NdCuS₂'s bare levels, and so the dipole, are those of its partly filled plane, and may be far from a real surface's. So may the line-up, where the crystals hardly bond.", "The joined cell has rearranged, moving an atom of Cu in NdCuS₂ by 1.3 Å, and another search could end elsewhere."]}, "run_times": ["structure search with the learned potential PET-MAD and D3 (92 atoms): 228 s on 16 vCPUs (AMD EPYC).", "r²SCAN+rVV10 potentials and edges of a bulk crystal in our DFT code, 2 runs (4 to 16 atoms): 5 to 11 s each on 16 vCPUs (Intel Xeon).", "HSE06 band edges of a bulk crystal in our DFT code (4 atoms): 23 s on 16 vCPUs (Intel Xeon).", "HSE06 band edges of a bulk crystal in our DFT code (16 atoms): 49 s on 16 vCPUs (Intel Xeon).", "r²SCAN+rVV10 relaxation of a slab in our DFT code, 3 runs (36 to 92 atoms): 24 to 159 s each on 16 vCPUs (AMD EPYC).", "r²SCAN+rVV10 single point of a slab in our DFT code, 3 runs (36 to 92 atoms): 44 to 120 s each on 16 vCPUs (AMD EPYC)."]}